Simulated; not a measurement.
{"material": "Fm-3m HoN(100) on P3₂21 CaIr₂P₂(10-10)", "family": "junctions of semiconductors and insulators", "design": {"substrate": "CaIr2P2", "film": "HoN", "fit": 1}, "method": "One abrupt interface between two stoichiometric slabs in vacuum, at 0 K, with the film strained to the substrate. Indices are on the axes of each space group's standard setting. Each crystal was relaxed beforehand in r²SCAN+rVV10 in VASP. The learned potential PET-MAD ranked its faces and endings, and with D3 chose the arrangement, and but for magnetic metals and some other magnets set the film's thinning and inner displacements and each slab's far face, which DFT holds as they are. r²SCAN+rVV10 in our DFT code (PAW, 480 eV, dipole correction) relaxed up to 6 Å on each side of the interface, and the same atoms of each slab alone, for up to three pairs of endings. The values are those of the pair with the highest work of separation less the cost of its two cuts, which is the potential's less what the bare slabs gain in DFT. Band edges are those of the unstrained bulk crystals in HSE06, plus any spin–orbit shift from r²SCAN in VASP, lined up by the atoms' potentials in each slab's middle, and followed to the interface along any field there.", "check_against_measurements": {"summary": "The valence offsets were compared with published measurements on 103 pairs, whatever face was measured, and the conduction offsets on 40, many of them derived from measured gaps. They were 0.91 and 0.93 eV off (root mean square). Half of the valence offsets were within 0.38 eV, but 19 missed by over 1 eV, and the worst by 3.9 eV. Sorted afterwards, those with a face that is said to be made neutral by a partly filled plane, or with a warning of a field, did no better than predicting no change, and those with a gap of over 6 eV were about 1.2 eV off. The work and the dipole are unchecked. About a fifth of the library was added after this comparison: most of its magnets, ordered alloys and semimetals, every crystal of over 24 atoms, and those with Pr, Nd or a noble gas.", "properties": {"valence offset": {"bar": "missed, with a mean error in a change of 0.92 eV, against a bar of 0.35 and 1.76 for predicting no change", "least_change_taken_as_resolved": "0.95 eV"}, "conduction offset": {"bar": "missed, with a mean error in a change of 0.70 eV, against a bar of 0.35 and 1.42 for predicting no change", "least_change_taken_as_resolved": "0.95 eV"}}}, "known_limit": "Where our DFT code holds a lanthanide's 4f shell in the core, it uses pslibrary's PAW files with an added f projector. That projector was set by agreement with VASP, so a repeat in VASP isn't wholly independent.", "warnings": ["The 4f electrons of Ho are held in the core, as for a trivalent atom, by pslibrary's PAW files with an added f projector that was set by agreement with VASP.", "Nothing tests how far the two crystals would react in time, or whether this interface could be grown. Other faces, endings or oxygen contents can give very different values."], "caution": "Some of these results are doubtful; see the notes after them.", "substrate": {"formula": "CaIr2P2", "space_group": "P3_221", "lattice_lengths_A": [6.59, 6.59, 7.04], "face": "(10-10)", "cells_in_the_ending": 1, "outer_planes_before_relaxing": "Ir, Ca at 0.7 Å, P at 1.0 Å, P at 1.7 Å (the cut goes through a plane of Ir₂, and leaves it partly filled, with Ir)", "on_the_relaxed_bare_face": "each element's outermost atom lies at a depth of 0.0 Å for Ir, 0.7 Å for Ca and 0.8 Å for P", "hse06_gap_eV": 0.67, "r2scan_rvv10_gap_without_spin_orbit_coupling_eV": 0.55, "spin_orbit_coupling_included": true, "bare_ionisation_energy_eV": 3.65, "bare_electron_affinity_eV": 2.97}, "film": {"formula": "HoN", "space_group": "Fm-3m", "lattice_lengths_A": [4.844, 4.844, 4.844], "face": "(100)", "cells_in_the_ending": 1, "outer_planes_before_relaxing": "HoN, HoN at 2.4 Å", "on_the_relaxed_bare_face": "each element's outermost atom lies at a depth of 0.0 Å for Ho and 0.0 Å for N", "note": "The lattice lengths are the unstrained crystal's, and the bare levels the strained film's.", "hse06_gap_eV": 0.83, "r2scan_rvv10_gap_without_spin_orbit_coupling_eV": 0.37, "spin_orbit_coupling_included": true, "bare_ionisation_energy_eV": 3.84, "bare_electron_affinity_eV": 3.01}, "fit": "4 cells of HoN(100) on 1 of CaIr₂P₂(10-10), with [01-1] along [1-210], in 46.4 Å² and 140 atoms; the film is strained by +2.8% and −3.8% in the plane and +0.3% along its normal", "values": {"valence_offset_eV": -0.71, "conduction_offset_eV": -0.56, "work_of_separation_J_per_m2": 1.59, "shortest_distance_across_A": 2.02, "interface_dipole_eV": -0.52, "alignment": "staggered (type II), with the lower conduction edge in HoN and the higher valence edge in CaIr₂P₂"}, "standard_errors": {"valence_offset_eV": 0.2, "conduction_offset_eV": 0.2, "interface_dipole_eV": 0.2}, "definitions": {"valence_offset_eV": "The film's valence edge less the substrate's.", "conduction_offset_eV": "The film's conduction edge less the substrate's.", "work_of_separation_J_per_m2": "The energy to part the interface into two relaxed slabs, with the film still strained.", "shortest_distance_across_A": "The shortest distance between an atom of the substrate and one of the film.", "interface_dipole_eV": "How far joining raises the film's levels against the substrate's, from where a common vacuum level puts them.", "standard_errors": "Rough allowances for tied endings, a field in a slab, charge in r²SCAN's bands or a semimetal's gap on the k-mesh. They aren't statistical, and leave out the method's own error."}, "search": ["the learned potential PET-MAD, with D3's dispersion, relaxed 32 placings, and has a work of separation of 1.67 J/m² for this one", "CaIr₂P₂ ends, before relaxing and in one cell of its face, in Ir, Ca at 0.7 Å, P at 1.0 Å, P at 1.7 Å (the cut goes through a plane of Ir₂, and leaves it partly filled, with Ir)", "HoN ends, before relaxing and in one cell of its face, in HoN, HoN at 2.4 Å", "the potential has no spin, and was given Y in place of Ho"], "other_endings": [], "bonding": "shortest distance across 2.02 Å (N–Ir, the film's atom first); contacts within 1.17 times their covalent radii and 0.7 Å of both atoms' shortest: N–Ir 2.2 per nm² at 2.02 Å, N–Ca 2.2 per nm² at 2.54 Å, Ho–P 2.2 per nm² at 2.94 Å", "structure": {"cell_A": [[6.59, 0.0, 0.0], [0.0, 7.04, 0.0], [0.0, 0.0, 60.48]], "symbols": "Ir Ca P P Ir P Ca Ir Ir P Ir P P Ca Ir Ir Ca P P Ir P Ca Ir Ir P Ir P P Ca Ir Ir Ca P P Ir P Ca Ir Ir P Ir P P Ca Ir Ir Ca P P Ir P Ca Ir Ir P Ir P P Ca Ir Ho N Ho N Ho N Ho N Ho N Ho N Ho N Ho N Ho N Ho N Ho N Ho N Ho N Ho N Ho N Ho N Ho N Ho N Ho N Ho N Ho N Ho N Ho N Ho N Ho N Ho N Ho N Ho N Ho N Ho N Ho N Ho N Ho N Ho N Ho N Ho N Ho N Ho N Ho N Ho N", "substrate_atoms": 60, "positions_from_the_learned_potential_A": [[1.98, 5.87, 6.92], [4.63, 6.99, 7.58], [3.18, 4.25, 7.74], [1.87, 0.38, 8.38], [2.93, 2.34, 8.98], [5.25, 2.69, 8.88], [0.81, 4.68, 9.55], [4.32, 4.68, 9.77], [0.17, 1.18, 9.71], [5.24, 6.74, 10.37], [2.91, 7.04, 10.52], [1.85, 2.03, 11.01], [2.93, 4.99, 11.63], [4.68, 2.37, 11.86], [4.89, 5.87, 12.46], [1.6, 3.52, 12.64], [1.3, 0.0, 13.14], [6.23, 4.39, 13.46], [5.09, 0.3, 14.12], [6.14, 2.35, 14.63], [1.86, 2.65, 14.75], [3.98, 4.69, 15.4], [0.9, 4.69, 15.4], [3.4, 1.17, 15.4], [1.86, 6.74, 16.06], [6.14, 0.0, 16.18], [5.09, 2.05, 16.68], [6.23, 5.0, 17.34], [1.3, 2.35, 17.66], [1.6, 5.87, 18.17], [4.89, 3.52, 18.35], [4.6, 0.0, 18.85], [2.93, 4.39, 19.17], [1.8, 0.3, 19.83], [2.85, 2.35, 20.33], [5.15, 2.65, 20.45], [0.69, 4.69, 21.11], [4.19, 4.69, 21.11], [0.1, 1.17, 21.11], [5.15, 6.74, 21.77], [2.85, 0.0, 21.89], [1.8, 2.05, 22.39], [2.93, 5.0, 23.05], [4.6, 2.35, 23.37], [4.89, 5.87, 23.87], [1.61, 3.52, 24.05], [1.37, 7.02, 24.67], [6.22, 4.39, 24.86], [5.1, 0.3, 25.52], [6.19, 2.32, 25.95], [1.9, 2.62, 26.15], [4.06, 4.7, 26.84], [0.98, 4.7, 26.73], [3.4, 1.11, 26.84], [1.89, 6.66, 27.71], [6.17, 7.03, 27.53], [5.17, 1.98, 28.07], [6.29, 5.05, 28.73], [1.59, 2.82, 29.03], [5.06, 3.4, 29.69], [4.94, 6.77, 53.56], [6.59, 1.49, 53.51], [3.3, 1.49, 51.16], [4.94, 6.77, 51.18], [4.94, 6.77, 48.69], [3.29, 1.49, 48.69], [3.29, 1.49, 46.26], [4.94, 6.77, 46.26], [4.94, 6.77, 43.83], [6.59, 1.49, 43.83], [3.29, 1.49, 41.4], [4.94, 6.77, 41.4], [4.94, 6.77, 38.97], [3.29, 1.49, 38.97], [3.29, 1.49, 36.54], [4.94, 6.77, 36.54], [4.94, 6.76, 34.1], [3.29, 1.5, 34.05], [3.3, 1.43, 31.68], [4.93, 6.77, 31.8], [1.65, 6.77, 53.56], [3.29, 1.49, 53.51], [0.0, 1.49, 51.16], [1.64, 6.77, 51.18], [1.65, 6.77, 48.69], [6.59, 1.49, 48.69], [6.59, 1.49, 46.26], [1.65, 6.77, 46.26], [1.65, 6.77, 43.83], [3.29, 1.49, 43.83], [6.59, 1.49, 41.4], [1.65, 6.77, 41.4], [1.65, 6.77, 38.97], [6.59, 1.49, 38.97], [6.59, 1.49, 36.54], [1.65, 6.77, 36.54], [1.65, 6.76, 34.09], [6.59, 1.5, 34.04], [6.57, 1.42, 31.67], [1.65, 6.8, 31.76], [4.94, 3.25, 53.56], [6.59, 5.01, 53.51], [3.3, 5.01, 51.16], [4.94, 3.25, 51.18], [4.94, 3.25, 48.69], [3.29, 5.01, 48.69], [3.29, 5.01, 46.26], [4.94, 3.25, 46.26], [4.94, 3.25, 43.83], [6.59, 5.01, 43.83], [3.29, 5.01, 41.4], [4.94, 3.25, 41.4], [4.94, 3.25, 38.97], [3.29, 5.01, 38.97], [3.29, 5.01, 36.54], [4.94, 3.25, 36.54], [4.94, 3.26, 34.07], [3.28, 5.0, 34.04], [3.29, 5.08, 31.61], [4.92, 3.28, 31.74], [1.65, 3.25, 53.56], [3.29, 5.01, 53.51], [0.0, 5.01, 51.16], [1.64, 3.25, 51.18], [1.65, 3.25, 48.69], [6.59, 5.01, 48.69], [6.59, 5.01, 46.26], [1.65, 3.25, 46.26], [1.65, 3.25, 43.83], [3.29, 5.01, 43.83], [6.59, 5.01, 41.4], [1.65, 3.25, 41.4], [1.65, 3.25, 38.97], [6.59, 5.01, 38.97], [6.59, 5.01, 36.54], [1.65, 3.25, 36.54], [1.65, 3.25, 34.04], [0.01, 5.0, 34.07], [0.03, 5.07, 31.65], [1.65, 3.19, 31.54]], "relaxed_positions_A": [[1.98, 5.87, 6.92], [4.63, 6.99, 7.58], [3.18, 4.25, 7.74], [1.87, 0.38, 8.38], [2.93, 2.34, 8.98], [5.25, 2.69, 8.88], [0.81, 4.68, 9.55], [4.32, 4.68, 9.77], [0.17, 1.18, 9.71], [5.24, 6.74, 10.37], [2.91, 7.04, 10.52], [1.85, 2.03, 11.01], [2.93, 4.99, 11.63], [4.68, 2.37, 11.86], [4.89, 5.87, 12.46], [1.6, 3.52, 12.64], [1.3, 0.0, 13.14], [6.23, 4.39, 13.46], [5.09, 0.3, 14.12], [6.14, 2.35, 14.63], [1.86, 2.65, 14.75], [3.98, 4.69, 15.4], [0.9, 4.69, 15.4], [3.4, 1.17, 15.4], [1.86, 6.74, 16.06], [6.14, 0.0, 16.18], [5.09, 2.05, 16.68], [6.23, 5.0, 17.34], [1.3, 2.35, 17.66], [1.6, 5.87, 18.17], [4.89, 3.52, 18.35], [4.6, 0.0, 18.85], [2.93, 4.39, 19.17], [1.8, 0.3, 19.83], [2.85, 2.35, 20.33], [5.15, 2.65, 20.45], [0.69, 4.69, 21.11], [4.19, 4.69, 21.11], [0.1, 1.17, 21.11], [5.15, 6.74, 21.77], [2.85, 0.0, 21.89], [1.8, 2.05, 22.39], [2.93, 5.0, 23.05], [4.6, 2.35, 23.37], [4.89, 5.87, 23.87], [1.61, 3.52, 24.05], [1.29, 7.02, 24.6], [6.24, 4.38, 24.87], [5.04, 0.29, 25.55], [6.11, 2.32, 26.02], [1.83, 2.62, 26.15], [4.02, 4.7, 26.82], [0.9, 4.7, 26.82], [3.35, 1.12, 26.86], [1.78, 6.71, 27.59], [6.09, 7.04, 27.6], [5.08, 2.01, 28.1], [6.23, 5.02, 28.78], [1.56, 2.79, 29.1], [5.05, 3.38, 29.79], [4.96, 6.75, 53.54], [6.6, 1.47, 53.49], [3.31, 1.47, 51.14], [4.96, 6.75, 51.16], [4.96, 6.75, 48.67], [3.31, 1.47, 48.67], [3.31, 1.47, 46.24], [4.96, 6.75, 46.24], [4.96, 6.75, 43.81], [6.61, 1.47, 43.81], [3.31, 1.47, 41.38], [4.96, 6.75, 41.38], [4.96, 6.75, 38.95], [3.31, 1.47, 38.95], [3.31, 1.47, 36.52], [4.96, 6.75, 36.52], [4.96, 6.74, 34.12], [3.31, 1.48, 34.08], [3.33, 1.42, 31.74], [4.94, 6.74, 31.85], [1.66, 6.75, 53.54], [3.31, 1.47, 53.49], [0.02, 1.47, 51.14], [1.66, 6.75, 51.16], [1.66, 6.75, 48.67], [6.61, 1.47, 48.67], [6.61, 1.47, 46.24], [1.66, 6.75, 46.24], [1.66, 6.75, 43.81], [3.31, 1.47, 43.81], [6.61, 1.47, 41.38], [1.66, 6.75, 41.38], [1.66, 6.75, 38.95], [6.61, 1.47, 38.95], [6.61, 1.47, 36.52], [1.66, 6.75, 36.52], [1.67, 6.75, 34.12], [6.61, 1.48, 34.07], [6.59, 1.41, 31.75], [1.66, 6.78, 31.8], [4.96, 3.23, 53.54], [6.6, 4.99, 53.49], [3.31, 4.99, 51.14], [4.96, 3.23, 51.16], [4.96, 3.23, 48.67], [3.31, 4.99, 48.67], [3.31, 4.99, 46.24], [4.96, 3.23, 46.24], [4.96, 3.23, 43.81], [6.61, 4.99, 43.81], [3.31, 4.99, 41.38], [4.96, 3.23, 41.38], [4.96, 3.23, 38.95], [3.31, 4.99, 38.95], [3.31, 4.99, 36.52], [4.96, 3.23, 36.52], [4.96, 3.24, 34.1], [3.3, 4.99, 34.06], [3.32, 5.05, 31.69], [4.93, 3.25, 31.8], [1.66, 3.23, 53.54], [3.31, 4.99, 53.49], [0.02, 4.99, 51.14], [1.66, 3.23, 51.16], [1.66, 3.23, 48.67], [6.61, 4.99, 48.67], [6.61, 4.99, 46.24], [1.66, 3.23, 46.24], [1.66, 3.23, 43.81], [3.31, 4.99, 43.81], [6.61, 4.99, 41.38], [1.66, 3.23, 41.38], [1.66, 3.23, 38.95], [6.61, 4.99, 38.95], [6.61, 4.99, 36.52], [1.66, 3.23, 36.52], [1.67, 3.24, 34.07], [0.03, 4.98, 34.09], [0.05, 5.09, 31.69], [1.66, 3.17, 31.61]], "largest_force_eV_per_A": 0.042}, "notes_on_the_results": {"warnings": ["Alone, the slab of CaIr₂P₂ has states deep in its gap, as a face that isn't fully reconstructed does. Its bare levels, the dipole and the work may therefore be far from a real surface's, and so may the line-up where the crystals hardly bond.", "In r²SCAN's narrower gaps the two crystals' bands overlap, so charge that passes between them may make the offsets too small."]}, "run_times": ["structure search with the learned potential PET-MAD and D3 (140 atoms): 159 s on 16 vCPUs (AMD EPYC).", "r²SCAN+rVV10 potentials and edges of a bulk crystal in our DFT code, 2 runs (2 to 15 atoms): 5 to 7 s each on 16 vCPUs (AMD EPYC).", "HSE06 band edges of a bulk crystal in our DFT code (15 atoms): 17 s on 60 vCPUs (AMD EPYC).", "HSE06 band edges of a bulk crystal in our DFT code (2 atoms): 7 s on 16 vCPUs (AMD EPYC).", "r²SCAN+rVV10 relaxation of a slab in our DFT code, 3 runs (60 to 140 atoms): 191 to 2,303 s each on 16 vCPUs (Intel Xeon).", "r²SCAN+rVV10 single point of a slab in our DFT code, 3 runs (60 to 140 atoms): 102 to 311 s each on 16 vCPUs (Intel Xeon)."]}